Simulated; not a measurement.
{"formula": "MgPTe3", "space_group": "C2/m", "property": "orbital make-up of the electronic states", "method": {"name": "r²SCAN+rVV10, with Löwdin's projections of the states", "program": "our DFT code", "known_error": "In our tests on 61 crystals, our DFT code and VASP agreed within 0.05 eV on a centre and 1 point on a share nine times in ten, but another choice of orbitals often changes a share by 10 to 60% of itself, and typically moves a centre by 0.1 eV, or by 0.3 for an early metal's d and 0.7 for a metal's p."}, "notes": ["Our DFT code projects the states on free atoms' orbitals, made orthogonal by Löwdin's method, and our own script averages over energy, so counts and shares are approximate.", "A shell's centre is the mean energy of the middle 80% of its filled states, over all its element's atoms, and its marks are the means around their 10% and 90% points. Its count includes its share of the bonds, so a formally empty shell has one too.", "Energies are from the valence-band top, and states are counted down to −17 eV. A shell may have gaps between its marks, so its centre is a mean and needn't be a level. Weight in a distant band can pull a mark far out, and the centre too.", "The shares of the highest filled and the lowest empty state are means over any states that are degenerate with them. Those within 0.3 eV can differ, since a flatter band nearby can outweigh that state.", "The rest of the states lies in shells that aren't named, such as most elements' outer s, or in no orbital, as between the atoms. Most metals' empty p shells aren't projected on, so their neighbours' counts and shares take in part of that weight.", "These states are calculated without spin–orbit coupling, which would split Te 5p.", "The remaining notes are on the crystal's structure and ground state.", "Without spin–orbit coupling, a narrow gap in r²SCAN+rVV10 of a compound of Sb, Te, Hg or Tl can be too wide as well as too narrow."], "values": {"filled_shells": {"P 3p": {"electrons_per_atom": 3.2, "centre_eV": -5.75, "lower_mark_eV": -11.3, "upper_mark_eV": -2.5}, "Te 5s": {"electrons_per_atom": 1.9, "centre_eV": -10.57, "lower_mark_eV": -12.6, "upper_mark_eV": -6.0}, "Te 5p": {"electrons_per_atom": 4.5, "centre_eV": -2.14, "lower_mark_eV": -5.2, "upper_mark_eV": -0.5}}, "shares_within_0.3_eV_of_the_valence_band_top_percent": {"Te 5p": 97, "P 3p": 1, "the rest": 2}, "shares_within_0.3_eV_of_the_conduction_band_bottom_percent": {"Te 5p": 58, "P 3p": 13, "Te 5s": 1, "the rest": 27}, "shares_of_the_highest_filled_state_percent": {"Te 5p": 99, "the rest": 1}, "shares_of_the_lowest_empty_state_percent": {"Te 5p": 61, "P 3p": 9, "Te 5s": 1, "the rest": 29}}, "structure": {"cell": {"a": 6.957, "b": 12.052, "c": 7.622, "beta": 107.27}, "sites": [["Mg", "4g", 0, 0.1668, 0], ["P", "4i", 0.4499, 0, 0.8452], ["Te", "4i", 0.2465, 0, 0.2532], ["Te", "8j", 0.2501, 0.3322, 0.2536]], "relaxed_in": "r²SCAN+rVV10", "starting_structure": "a guess, made by putting other elements into another crystal's structure, and relaxing or resizing it with learned potentials"}, "ground_state": {"method": "r²SCAN+rVV10", "program": "our DFT code", "energy_above_hull_meV_per_atom": 52, "magnetic_order": "none"}, "run_times": {"this_property": ["Our DFT code, r²SCAN+rVV10 single point with density of states (10 atoms, 100 k-points, 800-point k-mesh for the density of states): 40 s on 16 vCPUs (AMD EPYC)."]}}